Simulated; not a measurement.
{"formula": "Ag2WS4", "space_group": "I-42m", "property": "orbital make-up of the electronic states", "method": {"name": "r²SCAN+rVV10, with Löwdin's projections of the states", "program": "our DFT code", "known_error": "In our tests on 61 crystals, our DFT code and VASP agreed within 0.05 eV on a centre and 1 point on a share nine times in ten, but another choice of orbitals often changes a share by 10 to 60% of itself, and typically moves a centre by 0.1 eV, or by 0.3 for an early metal's d and 0.7 for a metal's p."}, "notes": ["Our DFT code projects the states on free atoms' orbitals, made orthogonal by Löwdin's method, and our own script averages over energy, so counts and shares are approximate.", "A shell's centre is the mean energy of the middle 80% of its filled states, over all its element's atoms, and its marks are the means around their 10% and 90% points. Its count includes its share of the bonds, so a formally empty shell has one too.", "Energies are from the valence-band top, and states are counted down to −12 eV, or −17 for W 5d and S 3p. A shell may have gaps between its marks, so its centre is a mean and needn't be a level. Weight in a distant band can pull a mark far out, and the centre too.", "The shares of the highest filled and the lowest empty state are means over any states that are degenerate with them. Those within 0.3 eV can differ, since a flatter band nearby can outweigh that state.", "The rest of the states lies in shells that aren't named, such as most elements' outer s, or in no orbital, as between the atoms. Most metals' empty p shells aren't projected on, so their neighbours' counts and shares take in part of that weight.", "These states are calculated without spin–orbit coupling, which would split W 5d.", "The remaining notes are on the crystal's structure and ground state.", "r²SCAN+rVV10 puts Cu's and Ag's filled d levels too high, so such a compound's gap is typically 0.6 to 1.1 eV too narrow, and can close."], "caution": "The crystal's structure or ground state is in some doubt; see the notes after the results.", "structure": {"cell": {"a": 5.911, "c": 9.596}, "sites": [["Ag", "4c", 0, 0.5, 0], ["W", "2a", 0, 0, 0], ["S", "8i", 0.2115, 0.2115, 0.1429]], "relaxed_in": "r²SCAN+rVV10", "starting_structure": "a guess, made by putting other elements into another crystal's structure, and relaxing or resizing it with learned potentials"}, "values": {"filled_shells": {"Ag 4d": {"electrons_per_atom": 9.7, "centre_eV": -3.91, "lower_mark_eV": -5.3, "upper_mark_eV": -2.0}, "W 5d": {"electrons_per_atom": 4.7, "centre_eV": null, "lower_mark_eV": null, "upper_mark_eV": -2.4}, "S 3p": {"electrons_per_atom": 4.5, "centre_eV": -3.1, "lower_mark_eV": -5.3, "upper_mark_eV": -0.7}}, "shares_within_0.3_eV_of_the_valence_band_top_percent": {"S 3p": 72, "Ag 4d": 25, "W 5d": 1, "the rest": 2}, "shares_within_0.3_eV_of_the_conduction_band_bottom_percent": {"W 5d": 54, "S 3p": 31, "Ag 4d": 6, "the rest": 8}, "shares_of_the_highest_filled_state_percent": {"S 3p": 71, "Ag 4d": 27, "the rest": 1}, "shares_of_the_lowest_empty_state_percent": {"W 5d": 65, "S 3p": 19, "Ag 4d": 10, "the rest": 5}}, "ground_state": {"method": "r²SCAN+rVV10", "program": "our DFT code", "energy_above_hull_meV_per_atom": 106, "magnetic_order": "none"}, "notes_on_the_results": {"notes": ["Part of W 5d lies far down, among the s bands, which pull its lower mark down to −9.2 eV, and can pull its centre too, which comes out at −4.03 eV, so neither is given as a value.", "The remaining notes are on the crystal's structure and ground state.", "Only estimates put some other structures of this formula higher, so one may still be lower. They rest partly on a stored DFT result in our DFT code's r²SCAN, shifted by a fit to the scale of our DFT code's r²SCAN+rVV10, and partly on a structure that a learned potential relaxed, and DFT didn't."]}, "run_times": {"this_property": ["Our DFT code, r²SCAN+rVV10 single point with density of states (7 atoms, 6×6×6 k-mesh, 12×12×12 k-mesh for the density of states): 28 s on 16 vCPUs (Intel Xeon)."]}}